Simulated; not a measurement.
{"subject": "a clean grain boundary", "material": "TaN (WC type)", "boundary": "(20-23) twin boundary", "method": "Plane-wave PAW DFT in our DFT code, at 0 K, without vibrations or spin–orbit coupling. The cell is a periodic bicrystal of 60 atoms, with two equivalent boundaries about 12 Å apart. r²SCAN relaxed its atoms (to 0.01 eV/Å, from a shaken start in place of the program's test for saddles) and its third vector, with the other two held at r²SCAN's bulk lattice. The boundary's energy is the bicrystal's excess over the perfect crystal, on the same k-points in the plane. The work of separation is the energy to part one boundary into two faces in the same repeat, so it has no plastic work and no larger reconstruction. The faces are as the cut leaves them, and may keep part of the boundary. r²SCAN relaxed the faces on a coarser mesh, and their energy is on the bicrystal's. The values in PBEsol and RPBE are single points on r²SCAN's structures, scaled evenly to each method's own bulk volume. The bicrystal's mesh has 126 k-points, a Gaussian smearing of 0.15 eV is extrapolated to none, and the smooth cutoff's middle is 510 eV in r²SCAN, 480 eV in PBEsol and 480 eV in RPBE. The search for lower electronic states was on for these energies.", "search": "Potentials only proposed the structures. 5,026 trials, many with annealing, varied the grains' slide and the boundary's number of atoms, in repeats of up to 2 coincidence cells, at the crystal's own composition. Most ran on the learned potential NEP89, and the learned potential PET-MAD ranked the best. The first two searches, which were independent, ended on the same energy. r²SCAN relaxed 4 candidates, and this is the lowest that ended soundly, or the simplest within 0.003 J/m² plus 0.7% of it. The cut is the weakest that the potential found among 45 flat and wavy ones, with the two weakest compared in r²SCAN.", "lab_check": "Our energies of conducting compounds' boundaries have no lab check, as we found no usable measurement.", "our_tests": "These are of samples from all our crystals. Of 62 boundaries searched again, about three times as long and from other seeds, 4 fell by 3 to 5% in energy and no other by over 1%. In 30, grains 1.7 times as thick changed the energy by 1.3% on average (at most 6.5%), and the excess volume by 0.03 Å (10% of its mean). Relaxing 13 again, with no symmetry and the program's own tolerances and test for saddles, left 12 within 0.5%, while one grain of the other transformed. On six, VASP's r²SCAN was within 3% of our DFT code's in the work of separation, and in the energy within 4%, or 0.003 J/m² for a twin of 0.02.", "doubts": ["Its work of separation is an upper bound, as a larger repeat or a further search may find a weaker cut.", "Some of these results are doubtful; see the notes after them."], "geometry": {"relation": "The upper grain is the lower one turned by 180° about the boundary's normal.", "disorientation_deg": 93, "lower_grain's_directions": {"x": "[1-210]", "y": "[30-3-4]"}, "r²SCAN_lattice_constants_A": [2.937, 2.937, 2.885], "in_series": ["twins by 180° on planes through [1-210], at 74° (twice the plane's angle to (0001))", "twins by 180° about the boundary's normal"]}, "boundary_energy_J_m2": {"r²SCAN": 2.385, "PBEsol": 2.465, "RPBE": 2.0}, "work_of_separation_J_m2": {"r²SCAN": 4.43, "PBEsol": 4.58, "RPBE": 3.62}, "agreement": "The methods agree on the sign of the boundary's energy, and span 19% of r²SCAN's value. The methods agree on the sign of the work of separation, and span 22% of r²SCAN's value.", "r²SCAN_plain_faces": {"about": "r²SCAN relaxed the perfect crystal's slab, 14 Å thick or more and in its smallest repeat, at the flat cut on this plane that the potential found weakest. Where the grains' planes differ, it's the mean of their two slabs. The work to those faces is the work of that cleaving less the boundary's energy.", "work_of_cleaving_the_perfect_crystal_J_m2": 6.56, "work_of_separation_to_those_faces_J_m2": 4.17}, "r²SCAN_form": {"about": "A bond joins unlike atoms within 2.78 Å, so any between like atoms go uncounted. An atom is disturbed if its nearest shells, of twelve or more atoms, lie, as a root mean square, over a tenth of the shortest bond from their places in either grain. A hole's radius is the distance from its middle to the nearest nucleus. Counts are for one boundary.", "excess_volume_A3_per_A2": 0.52, "repeat_in_coincidence_cells": 1, "repeat's_area_A2": 28.1, "the_boundary's_plane_is": "no mirror or glide plane", "disturbed_atoms_per_nm2": 53.4, "net_bonds_missing_per_nm2": 21.4, "bonds_cut_in_separation_per_nm2": 14.2, "shortest_distances_A": {"bicrystal": {"N–N": 2.59, "N–Ta": 1.97, "Ta–Ta": 2.82}, "bulk": {"N–N": 2.88, "N–Ta": 2.23, "Ta–Ta": 2.88}}, "roomiest_hole's_radius_A": {"bicrystal": 2.2, "bulk": 1.84}}, "r²SCAN_sites": {"about": "The 12 most disturbed of the boundary's unlike sites, and then the bulk's.", "columns": ["element", "height_over_the_boundary_A", "in_each_repeat", "bonds", "shortest_bond_A", "mean_bond_A", "voronoi_volume_A3", "bader_charge_e"], "rows": [["Ta", -0.57, 1, 4, 2.01, 2.18, 13.4, 1.4], ["N", 0.48, 1, 4, 1.97, 2.07, 11.2, -1.59], ["N", 1.34, 1, 5, 2.09, 2.13, 11.1, -1.71], ["Ta", 0.11, 1, 6, 2.13, 2.17, 10.6, 2.03], ["N", -0.96, 1, 5, 2.12, 2.14, 11.6, -1.68], ["Ta", 1.26, 1, 4, 2.09, 2.26, 14.6, 1.08], ["N", 1.89, 1, 6, 2.22, 2.3, 12.4, -1.68], ["N", -2.52, 1, 5, 2.01, 2.13, 11.1, -1.69], ["Ta", -2.13, 1, 5, 2.21, 2.23, 13.9, 1.45], ["Ta", 2.1, 1, 5, 1.97, 2.18, 12.1, 1.82], ["N", -1.55, 1, 6, 2.22, 2.25, 11.3, -1.68], ["N", 2.94, 1, 5, 2.12, 2.18, 11.2, -1.61], ["Ta", "bulk", null, 6, 2.23, 2.23, 10.8, 1.66], ["N", "bulk", null, 6, 2.23, 2.23, 10.8, -1.66]]}, "r²SCAN_other_forms": [{"repeat_in_coincidence_cells": 1, "boundary_energy_J_m2": 2.426, "excess_volume_A3_per_A2": 0.35}, {"repeat_in_coincidence_cells": 2, "boundary_energy_J_m2": 2.547, "excess_volume_A3_per_A2": 0.38}], "r²SCAN_structure": {"about": "The relaxed bicrystal, in Cartesian Å. One boundary lies at z = 12.02, and the other at about 0.", "cell": [[2.937, 0.0, 0.0], [1.468, 9.565, 0.0], [0.0, 0.0, 24.045]], "atoms": ["Ta 1.47 4.03 0.11", "N 2.94 5.53 0.48", "Ta 2.94 0.99 1.26", "N 2.94 3.08 1.34", "N 2.94 8.87 1.89", "Ta 2.94 6.65 2.10", "Ta 1.47 3.01 2.88", "N 1.47 5.22 2.94", "N 2.94 1.41 3.51", "Ta 1.47 8.76 3.57", "N 2.94 7.25 4.30", "Ta 2.94 5.03 4.46", "N 1.47 3.46 5.07", "Ta 1.47 1.23 5.15", "N 1.47 9.27 5.79", "Ta 1.47 7.06 5.97", "N 2.94 5.51 6.63", "Ta 2.94 3.28 6.72", "N 1.47 1.74 7.31", "Ta 2.94 9.07 7.47", "N 1.47 7.53 8.18", "Ta 1.47 5.34 8.29", "N 2.94 3.79 8.87", "Ta 2.94 1.51 8.95", "N 1.47 0.02 9.51", "Ta 2.94 7.40 9.89", "N 1.47 5.84 10.47", "Ta 1.47 3.52 10.53", "N 2.94 2.04 11.06", "Ta 1.47 0.55 11.45", "Ta 2.94 5.53 12.13", "N 1.47 4.04 12.50", "Ta 1.47 8.57 13.28", "N 1.47 6.48 13.36", "N 1.47 0.70 13.91", "Ta 1.47 2.91 14.12", "Ta 2.94 6.56 14.91", "N 2.94 4.35 14.96", "N 1.47 8.15 15.53", "Ta 2.94 0.81 15.59", "N 1.47 2.31 16.32", "Ta 1.47 4.53 16.48", "N 2.94 6.10 17.10", "Ta 2.94 8.33 17.18", "N 2.94 0.30 17.82", "Ta 2.94 2.50 17.99", "N 1.47 4.05 18.65", "Ta 1.47 6.28 18.74", "N 2.94 7.83 19.34", "Ta 1.47 0.50 19.49", "N 2.94 2.04 20.21", "Ta 2.94 4.23 20.31", "N 1.47 5.78 20.89", "Ta 1.47 8.05 20.97", "N 2.94 9.55 21.53", "Ta 1.47 2.16 21.92", "N 2.94 3.72 22.49", "Ta 2.94 6.05 22.55", "N 1.47 7.53 23.08", "Ta 2.94 9.01 23.47"]}, "notes_on_the_results": {"doubts": ["Few or none of the search's random starts led straight to this form, so a lower one may well exist.", "In r²SCAN, PBEsol and RPBE the cleaved cell is spin-polarised."]}, "run_times": ["search for the boundary's low forms, on the learned potential NEP89 (in LAMMPS) and the learned potential PET-MAD, 4 runs: 812 to 1,121 s each on 16 vCPUs (AMD EPYC, Intel Xeon).", "r²SCAN relaxation of the bulk, in our DFT code (2 atoms): 33 s on 16 vCPUs (AMD EPYC).", "r²SCAN relaxation of one form of the boundary, with single points of it and of the perfect crystal, in our DFT code, 4 runs (60 to 128 atoms): 285 to 1,360 s each on 16 vCPUs (AMD EPYC, Intel Xeon).", "r²SCAN single points of the bicrystal and the perfect crystal, in our DFT code, 2 runs (60 to 64 atoms): 1,709 to 2,974 s each on 16 vCPUs (AMD EPYC, Intel Xeon).", "search for the weakest cut, on the learned potential PET-MAD (60 atoms): 47 s on 16 vCPUs (Intel Xeon).", "r²SCAN relaxation and single point of the cleaved cell, in our DFT code, 3 runs (38 to 60 atoms): 3,296 to 8,882 s each on 16 vCPUs (Intel Xeon, Intel Xeon 6975P-C).", "PBEsol relaxation of the bulk, in our DFT code (2 atoms): 27 s on 16 vCPUs (AMD EPYC).", "PBEsol single points of the bicrystal and the perfect crystal, in our DFT code (60 atoms): 1,384 s on 16 vCPUs (Intel Xeon).", "PBEsol single point of the cleaved cell, in our DFT code (60 atoms): 1,654 s on 16 vCPUs (Intel Xeon).", "RPBE relaxation of the bulk, in our DFT code (2 atoms): 26 s on 16 vCPUs (AMD EPYC).", "RPBE single points of the bicrystal and the perfect crystal, in our DFT code (60 atoms): 2,128 s on 16 vCPUs (Intel Xeon).", "RPBE single point of the cleaved cell, in our DFT code (60 atoms): 1,894 s on 16 vCPUs (Intel Xeon 6975P-C).", "r²SCAN single points of the bicrystal and the perfect crystal, in our DFT code (128 atoms): 2,933 s on 32 vCPUs (AMD EPYC 9755).", "search for the perfect crystal's weakest flat cut, on the learned potential PET-MAD (38 atoms): 28 s on 8 vCPUs (AMD EPYC)."]}